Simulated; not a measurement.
{"film": "amorphous In–Ga oxide (In:Ga = 2:1)", "defect": "an oxygen vacancy", "series": "Oxygen vacancies in amorphous In–Ga oxide (In:Ga = 2:1), from site to site", "method": "Plane-wave PAW DFT in our DFT code, at the one k-point (¼, ¼, ¼) and at the film's own fixed lattice. r²SCAN found the structures, with the middle of a smooth cutoff at 330 eV in the searches and then at 540 eV. HSE06, DD-PBE0 and HISS are single points at those structures, at 510 eV. DD-PBE0 has 1/ε∞ = 0.259 of exact exchange, by the film's calculated ε∞, and HISS is a double range-separated hybrid. An even number of electrons was relaxed without spin, and then tested for a lower magnetic state in r²SCAN, but in the hybrids only at saddles with a narrow gap. \"HSE06, relaxed\" is no single point, but has each structure converged again in HSE06. At each charge DFT relaxed starting structures about the site, and for a full shell that stayed there a learned potential proposed more. The lowest form at the site was taken, which needn't be the lowest in the cell. Where hops were searched, it then settled, step by step, into any lower minimum that it reaches with its electrons kept, either over less than 0.2 eV or, if that minimum is no hop away, by a way no higher than its lowest hop. Values are for the settled form unless they say otherwise. A vacancy lies at that O site of the perfect film which is left over when all O are matched to those by the least movement, so it can move while trapped electrons stay on some of the same metals. An ionised one often settles at another site, and its main level then includes that move. Annealing, which wasn't done, would let an ionised one find lower sites and the glass close up further about it, and so raise its levels. A hop moves an O or H by over 1.5 Å to another site, or changes what an H is bonded to. It keeps any trapped electrons at every minimum and saddle on its way, and in r²SCAN has a barrier back of at least 0.15 eV. Its barrier is r²SCAN's highest saddle over the start, with no zero-point energy or correction for images. Where it has several, those within 0.1 eV of that one were tested too, and some lower ones, as where its prefactor is large. Its rate adds the waiting time over any of them that lengthens the wait by a quarter or more in some method. An untested one may still be the slowest. A rate is along that one way, and counts no time in any minimum but the start. A hop's end may fall further. A single hop may be undone, so these aren't the activation energies of diffusion. Climbing-image nudged elastic bands (NEBs) ran towards the likeliest neighbouring minima. A saddle was sought at each hump, and any that converged was relaxed down both sides, until saddles, or NEBs with no hump, joined the two ends, or a few rounds had run. The lowest hops found are given, with each sort of end in turn. Rates are from harmonic transition-state theory with quantum modes and no thermal expansion, times Skodje and Truhlar's tunnelling factor for a parabolic barrier. A prefactor is one saddle's rate divided by exp(−barrier/kT), so it includes the zero-point energy, which the barrier leaves out. Every method's rate has r²SCAN's prefactor, in which any other mode within 15 cm⁻¹ of zero counts as 15. The modes are the whole cell's, at the lower cutoff. Structures and charges are r²SCAN's. In, Ga and Zn count as bonded to O within 2.65, 2.35 and 2.5 Å, and to H within 2.45, 2.2 and 2.25. A bond to O is broken or made if it passes that by 0.15 Å on both sides. Coordinates are in Å from the O, the vacant site, the H or the middle of two H.", "film's_making": "The film is modelled by 8 cubic, periodic and stoichiometric cells of 180 atoms, with no surface and no hydrogen of their own. A learned potential cooled each from a melt, at 10 K/ps from 1,900 to 700 K, at no pressure. r²SCAN relaxed the cells to zero pressure, though a cube keeps a shear stress of about 1 GPa, and aged them: it put a vacancy (neutral, and +2) or a proton at each O, or a hydride beside each metal atom, relaxed, undid that and relaxed again, and kept any form that was over 0.04 eV lower with no O–O or metal–metal bond. A wider search can still find lower ones. A sputtered or ALD film isn't made so, and its structure may differ.", "known_errors": "At 34 sites r²SCAN's search was repeated with twice the effort and another seed. Of their 50 lowest barriers, 37 stayed within 0.05 eV. The rest moved by a median of 24%, and three several-fold, mostly as the defect began in another form. At the full cutoff and with opposite finite differences, 12 hops' r²SCAN prefactors moved by 0.08 of a decade (root mean square; 20%), but the harmonic approximation itself wasn't tested. Converged again in cells eight times as large, in r²SCAN at the lower cutoff, 61 barriers moved by 0.10 eV (root mean square; 12% of their mean), and most where the defect rearranges the film widely. Nine more had saddles whose filled level lay over r²SCAN's conduction edge or within 0.3 eV of it, and at least four of those ionised. Even with their electrons kept at the defect, the nine fell by 25% on average (17% in HSE06 at those structures), and two by over 75%. At the same structures, 31 r²SCAN barriers differed in VASP by 0.05 eV (root mean square; 6%). Against the RPA at the same structures, 36 barriers of defects with H were on average 12% lower in r²SCAN, and 7 to 8% in HSE06 and DD-PBE0, while HISS's scattered by 12%. For 24 of bare vacancies, the root mean square difference was 5% in HSE06 and DD-PBE0, 10% in r²SCAN and 14% in HISS. ", "lab_check": "We found no measured barrier or rate that is known to be this defect's, so these values are unchecked. Models of films' anneals and transistors' drift that were built on like calculations have missed their tests against measurements.", "cell": {"atoms": "In48 Ga24 O108", "side_Å": 13.19, "film's_density_g/cm³": 6.44}, "site": "cell 4, site 80 (In2Ga), an O that was chosen at random, apart from its cell's others, but its defect then led to a lower form of the cell, in which it needn't be a typical one", "charges": [{"charge": "+2", "start": {"vacant_O_site_in_the_perfect_film,_which_isn't_the_chosen_one": {"its_metals_(and_how_many_O_each_has)": "In at 2.09 Å (5 O), In at 2.11 Å (5 O), In at 2.17 Å (6 O)", "Bader_charge_e": -1.26, "electron's_potential_energy_over_the_mean_at_O_eV": 0.42}}, "search": "20 relaxations at neighbouring places, 34 NEBs and 39 saddles", "hops": [{"hop": "the vacancy moves", "saddles_on_the_way": 1, "film's_change": {"furthest_move": "O by 2.02 Å", "move_over_0.5_Å": "4 O, 3 In and 1 Ga", "bonds_broken": "9 In–O and 2 Ga–O", "bonds_made": "5 In–O and 2 Ga–O"}, "saddle": {"its_unstable_mode_moves_most": "O", "moving_O's_metals": "In at 2.04 Å (4 O), In at 2.08 Å (5 O)", "atoms_within_3.5_Å_of_the_moving_O_xyz": "O 0.00 0.00 0.00; In 1.67 -0.01 -1.18; In -1.75 -0.25 1.10; O 1.71 1.61 1.35; Ga 0.48 0.64 2.68; In 0.17 2.76 0.50; O -1.01 1.84 2.06; O -0.73 -0.81 2.86; O 1.22 -1.46 -2.54; O -2.33 -2.23 0.59; O 1.93 -0.69 2.56; In 1.36 -2.50 1.64; O -3.24 0.62 0.04; O 3.30 -0.55 -0.02; Ga -1.18 -3.16 -0.61", "imaginary_wavenumber_cm⁻¹": 148}, "end": {"metals_about_the_emptied_site": "In3Ga"}, "end_over_the_start_eV": {"r²SCAN": 1.13, "HSE06": 1.08, "DD-PBE0": 1.08, "HISS": 1.03, "HSE06, relaxed": 1.03}, "barrier_eV": {"r²SCAN": 1.41, "HSE06": 1.38, "DD-PBE0": 1.39, "HISS": 1.35, "HSE06, relaxed": 1.37}, "barrier's_range_across_methods": {"eV": 0.06, "percent_of_their_mean": 4}, "zero-point_change_eV": 0.01, "rates": {"100 °C": {"prefactor_THz": 9.1, "log10_of_the_rate_per_second": {"r²SCAN": -6.1, "HSE06": -5.7, "DD-PBE0": -5.8, "HISS": -5.2, "HSE06, relaxed": -5.5}, "range_in_decades": 0.8}, "250 °C": {"prefactor_THz": 10.0, "log10_of_the_rate_per_second": {"r²SCAN": -0.6, "HSE06": -0.3, "DD-PBE0": -0.3, "HISS": 0.0, "HSE06, relaxed": -0.1}, "range_in_decades": 0.6}, "400 °C": {"prefactor_THz": 11.0, "log10_of_the_rate_per_second": {"r²SCAN": 2.5, "HSE06": 2.7, "DD-PBE0": 2.7, "HISS": 3.0, "HSE06, relaxed": 2.8}, "range_in_decades": 0.5}}}, {"hop": "the vacancy moves", "saddles_on_the_way": 1, "film's_change": {"furthest_move": "O by 1.96 Å", "move_over_0.5_Å": "2 O, 1 In and 1 Ga", "bonds_broken": "4 In–O", "bonds_made": "3 In–O"}, "saddle": {"its_unstable_mode_moves_most": "O", "moving_O's_metals": "Ga at 1.81 Å (4 O), In at 2.05 Å (5 O)", "atoms_within_3.5_Å_of_the_moving_O_xyz": "O 0.00 0.00 0.00; Ga -1.76 -0.14 -0.40; In 1.44 0.76 1.24; O 0.15 -0.17 2.70; O -1.70 0.07 -2.19; O -2.17 -1.74 0.49; In -0.51 -2.37 1.49; O 1.99 2.29 -0.11; O 2.58 -0.98 1.54; In 0.03 3.19 -0.59; O 0.50 2.09 -2.49; O 1.42 -0.99 -2.97; O -3.43 0.56 0.29", "imaginary_wavenumber_cm⁻¹": 160}, "end": {"metals_about_the_emptied_site": "In2Ga"}, "end_over_the_start_eV": {"r²SCAN": 1.32, "HSE06": 1.3, "DD-PBE0": 1.3, "HISS": 1.32, "HSE06, relaxed": 1.3}, "barrier_eV": {"r²SCAN": 1.62, "HSE06": 1.64, "DD-PBE0": 1.65, "HISS": 1.69, "HSE06, relaxed": 1.63}, "barrier's_range_across_methods": {"eV": 0.07, "percent_of_their_mean": 4}, "zero-point_change_eV": 0.0, "rates": {"100 °C": {"prefactor_THz": 6.5, "log10_of_the_rate_per_second": {"r²SCAN": -9.1, "HSE06": -9.3, "DD-PBE0": -9.4, "HISS": -10.0, "HSE06, relaxed": -9.1}, "range_in_decades": 0.9}, "250 °C": {"prefactor_THz": 7.0, "log10_of_the_rate_per_second": {"r²SCAN": -2.8, "HSE06": -3.0, "DD-PBE0": -3.0, "HISS": -3.4, "HSE06, relaxed": -2.8}, "range_in_decades": 0.6}, "400 °C": {"prefactor_THz": 7.2, "log10_of_the_rate_per_second": {"r²SCAN": 0.7, "HSE06": 0.6, "DD-PBE0": 0.5, "HISS": 0.2, "HSE06, relaxed": 0.7}, "range_in_decades": 0.5}}}, {"hop": "the vacancy moves", "saddles_on_the_way": 2, "film's_change": {"furthest_move": "O by 2.83 Å", "move_over_0.5_Å": "8 O, 3 In and 2 Ga", "bonds_broken": "9 In–O and 1 Ga–O", "bonds_made": "9 In–O and 2 Ga–O"}, "saddle": {"its_unstable_mode_moves_most": "O", "moving_O's_metals": "Ga at 1.81 Å (4 O), In at 2.01 Å (4 O)", "atoms_within_3.5_Å_of_the_moving_O_xyz": "O 0.00 0.00 0.00; Ga 1.58 0.49 -0.76; In -1.17 -0.87 1.38; In -2.01 1.21 -1.41; O 2.08 2.04 0.20; O 1.32 0.70 -2.52; O -1.56 -0.59 -2.42; O -1.88 2.30 0.34; In -0.04 2.87 1.01; O 3.14 -0.48 -0.34; O 0.26 1.73 2.71; O -2.28 -2.28 0.31; In 2.61 -1.76 1.25; O -2.31 0.27 2.59", "imaginary_wavenumber_cm⁻¹": 101}, "end": {"metals_about_the_emptied_site": "In3"}, "end_over_the_start_eV": {"r²SCAN": 0.05, "HSE06": -0.02, "DD-PBE0": -0.02, "HISS": -0.14, "HSE06, relaxed": -0.02}, "barrier_eV": {"r²SCAN": 1.64, "HSE06": 1.59, "DD-PBE0": 1.61, "HISS": 1.61, "HSE06, relaxed": 1.56}, "barrier's_range_across_methods": {"eV": 0.08, "percent_of_their_mean": 5}, "zero-point_change_eV": 0.01, "other_saddles_that_slow_it": [{"over_r²SCAN's_highest_eV": {"r²SCAN": -0.02, "HSE06": -0.06, "DD-PBE0": -0.07, "HISS": -0.11}, "imaginary_wavenumber_cm⁻¹": 42, "zero-point_change_eV": 0.04, "prefactor_THz": {"100 °C": 5.6, "250 °C": 7.3, "400 °C": 8.2}}], "rates": {"100 °C": {"prefactor_THz": 17.0, "log10_of_the_rate_per_second": {"r²SCAN": -9.4, "HSE06": -8.4, "DD-PBE0": -8.6, "HISS": -8.5, "HSE06, relaxed": -8.0}, "range_in_decades": 1.3}, "250 °C": {"prefactor_THz": 20.0, "log10_of_the_rate_per_second": {"r²SCAN": -3.0, "HSE06": -2.3, "DD-PBE0": -2.4, "HISS": -2.3, "HSE06, relaxed": -2.0}, "range_in_decades": 1.0}, "400 °C": {"prefactor_THz": 22.0, "log10_of_the_rate_per_second": {"r²SCAN": 0.6, "HSE06": 1.1, "DD-PBE0": 1.1, "HISS": 1.1, "HSE06, relaxed": 1.4}, "range_in_decades": 0.8}}, "notes": ["Its rates count the other saddle given too, while the barrier and the prefactor beside them are those of r²SCAN's highest alone. A height over it is from single points at both saddles, as the search left them, with spin tested only at a narrow gap. Relaxed HSE06 takes HSE06's."]}]}, {"charge": "0", "start": {"vacant_O_site_in_the_perfect_film": {"its_metals_(and_how_many_O_each_has)": "Ga at 1.86 Å (4 O), In at 2.06 Å (6 O), In at 2.08 Å (5 O)", "Bader_charge_e": -1.28, "electron's_potential_energy_over_the_mean_at_O_eV": -0.09}, "trapped_electrons": {"of_the_highest_filled_level": "In with 4 O has 19% (and gains 0.58 e), In with 4 O has 18% (and gains 0.53 e)", "closest_of_those_metals": "In–In at 2.83 Å, against 3.74 in the perfect film"}}, "search": "13 relaxations at neighbouring places, 14 NEBs and 14 saddles", "ionising": "It can give electrons to the conduction band. In r²SCAN the lowest such way found has its top 0.52 eV over the start. That is only an upper bound, and has no rate, since the band lies well over its true edge at this k-point. That way is lower than any hop that was found at this charge, so in r²SCAN it would probably ionise first.", "hops": [{"hop": "the vacancy moves", "saddles_on_the_way": 2, "film's_change": {"furthest_move": "O by 3.78 Å", "move_over_0.5_Å": "4 O and 3 In", "bonds_broken": "7 In–O and 3 Ga–O", "bonds_made": "7 In–O and 3 Ga–O"}, "saddle": {"its_unstable_mode_moves_most": "O", "moving_O's_metals": "Ga at 1.98 Å (4 O), In at 2.15 Å (5 O), In at 2.32 Å (5 O)", "atoms_within_3.5_Å_of_the_moving_O_xyz": "O 0.00 0.00 0.00; Ga 1.06 1.66 0.20; In -1.52 -1.38 -0.63; In -0.76 0.30 2.17; O -0.57 2.33 1.01; O -2.11 -1.18 1.40; O 1.42 1.86 -1.56; In 0.23 0.85 -2.88; O -0.64 -3.24 -0.10; In 2.57 -0.66 2.12", "imaginary_wavenumber_cm⁻¹": 141}, "end": {"trapped_electrons": {"of_the_highest_filled_level": "In with 3 O has 24% (and gains 0.71 e), In with 5 O has 14% (and gains 0.42 e)", "closest_of_those_metals": "In–In at 2.92 Å, against 3.64 in the perfect film"}, "metals_about_the_emptied_site": "In4"}, "end_over_the_start_eV": {"r²SCAN": -0.63, "HSE06": -0.76, "DD-PBE0": -0.78, "HISS": -0.93, "HSE06, relaxed": -0.76}, "barrier_eV": {"r²SCAN": 1.89, "HSE06": 2.02, "DD-PBE0": 2.09, "HISS": 2.39, "HSE06, relaxed": 2.01}, "barrier's_range_across_methods": {"eV": 0.5, "percent_of_their_mean": 24}, "zero-point_change_eV": -0.02, "rates": {"100 °C": {"prefactor_THz": 0.63, "log10_of_the_rate_per_second": {"DD-PBE0": -16.4, "HISS": -20.5, "HSE06, relaxed": -15.3}, "range_in_decades": 5.2}, "250 °C": {"prefactor_THz": 0.56, "log10_of_the_rate_per_second": {"DD-PBE0": -8.4, "HISS": -11.3, "HSE06, relaxed": -7.6}, "range_in_decades": 3.7}, "400 °C": {"prefactor_THz": 0.54, "log10_of_the_rate_per_second": {"DD-PBE0": -3.9, "HISS": -6.2, "HSE06, relaxed": -3.3}, "range_in_decades": 2.9}}, "notes": ["At the saddle, in r²SCAN and HSE06, the highest filled level lies over the conduction edge or within 0.3 eV of it, so in a larger cell the band may take its electrons."]}]}], "note_on_the_runs": "A run of rough relaxations has up to four, with the time of all and the steps of the longest.", "run_times": ["rough r²SCAN relaxations of a search, in our DFT code, 14 runs (179 atoms): 96 to 516 s each on 8 vCPUs (AMD EPYC, Intel Xeon).", "rough r²SCAN bands, with their saddles and descents, in our DFT code, 99 runs (179 atoms): 69 to 3,591 s each on 8 vCPUs (AMD EPYC, Intel Xeon).", "rough r²SCAN relaxations of a search, in our DFT code, 11 runs (179 atoms): 226 to 896 s each on 4 vCPUs (AMD EPYC, Intel Xeon).", "rough r²SCAN bands, with their saddles and descents, in our DFT code, 48 runs (179 atoms): 311 to 6,148 s each on 4 vCPUs (AMD EPYC, Intel Xeon).", "r²SCAN saddle search and single point, in our DFT code, 5 runs (179 atoms): 281 to 756 s each on 8 vCPUs (AMD EPYC, Intel Xeon).", "single points in HSE06, DD-PBE0, HISS, with the search for lower states, in our DFT code, 8 runs (179 atoms): 42 to 118 s each on one H100.", "HSE06 saddle search and single point, in our DFT code, 4 runs (179 atoms): 32 to 56 s each on one H100.", "r²SCAN relaxation and single point, in our DFT code, 4 runs (179 atoms): 183 to 538 s each on 8 vCPUs (AMD EPYC, Intel Xeon).", "HSE06 relaxation and single point, in our DFT code, 4 runs (179 atoms): 27 to 36 s each on one H100.", "the whole cell's rough r²SCAN force constants, by finite differences, in our DFT code, 6 runs (179 atoms): 6,412 to 16,714 s each on 16 vCPUs (Intel Xeon).", "the whole cell's rough r²SCAN force constants, by finite differences, in our DFT code (179 atoms): 237 s on one H100.", "single points in r²SCAN, HSE06, DD-PBE0, HISS, with the search for lower states, in our DFT code, 2 runs (179 atoms): 46 to 55 s each on one H100."]}